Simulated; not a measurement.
{"reaction": "IrCl(CO)3 + Zn(C2H5)2 → Ir(C2H5)(CO)3 + Zn(C2H5)Cl", "what": "Exchange of ligands in the gas: Cl on Ir changes places with C2H5 on the Zn of Zn(C2H5)2.", "about": "One reaction of two uncharged molecules in the gas. The first is a precursor for atomic layer or chemical vapour deposition, a fragment of one or the product of its earlier exchanges, and the other a co-reactant, etchant, by-product or radical that it may meet. Such reactions run where doses overlap, and are only analogues of those on a surface. The reaction was listed by rule, so the same pair may react faster in another way, and its molecules may never have been made. Each is taken as a monomer, though some, such as BH3 and many of Al's, dimerise. Formulas show which atoms are joined, and no multiple bonds.", "method": {"program": "PySCF 2.15.1, in Gaussian basis sets with density fitting. Elements beyond Kr have scalar-relativistic core potentials, and lighter ones no relativity.", "search": "The learned potential OrbMol-v2 searched each molecule's shapes, conformers and spins. It sought the path from random guesses with the bonds half made, and by drawing the free molecules together, and followed each saddle down on both sides. Isomers of one complex are taken to interconvert freely.", "structures": "The lowest few forms of each molecule and the lowest path's saddles were relaxed in ωB97X-D3(BJ), in def2-TZVP with def2-SVP on C and H. So were that path's intermediates, and the reactants' complex and the deepest one where the potential binds them by over 34 kJ/mol, in one whole spin. That functional also gave the harmonic vibrations (by finite differences), the dipoles, the Mayer bond orders and the Hirshfeld charges, whose free atoms are spherical, spin-restricted Hartree–Fock ones.", "energies": "Single points on those structures in def2-TZVPD, with no counterpoise correction. ωB97M-V is the main method, and each molecule has the spin that is lowest in it. Open shells are unrestricted, and so is a singlet saddle, pair's complex or molecule with a partly filled d shell, where ωB97X-D3(BJ) finds that lower. Those states were tested for stability only in that functional, from which the others start. The d⁰ molecules of Cr, Ru and Os were tested too, unless a doubt says otherwise, but are taken as open shells only where all four functionals prefer that by 8 kJ/mol or more, since exact exchange favours it. Other singlet molecules are restricted and untested. r²SCAN has no exact exchange, and usually puts barriers too low. Spin–orbit coupling is left out, but for the levels of free O, OH and halogen atoms, which are from separate first-order PBE0 runs in our DFT code.", "CCSD(T)": "On restricted Hartree–Fock orbitals with a frozen core, in def2-TZVPP, plus MP2's change on going to def2-QZVPP. It isn't extrapolated to a complete basis. Transition metals' outer s and p shells, and the d shells of Ga to Br and In to I, are correlated in these valence bases with no counterpoise correction, which overbinds their saddles and complexes (by up to 26 kJ/mol, or 39%, in a few tests in MP2).", "thermal_terms": "Ideal gases at 1 bar, of rigid rotors with unscaled harmonic vibrations, each in one conformer. The entropy of modes under about 100 cm⁻¹ is damped by Grimme's formula. All the methods share these terms.", "rates": "Transition-state theory from the free reactants over each saddle, with Eckart's tunnelling. That is in series with their meeting, as hard spheres 5 Å across, and with the products' parting, by detailed balance with such a meeting (or for a single product, with its falling apart at kT/h). They're forward rates, in the limit of high pressure, with any complex in a steady state. An error of 10 kJ/mol changes one eightfold at 300 °C. The shared entropies' error can be tenfold too, and isn't in the spread."}, "known_errors": ["Against measurements on small molecules, ωB97M-V missed three of our five marks. Its reaction enthalpies are off by 7 kJ/mol on average (8%) in 27 cases with no transition metal, which passed, and by 20 (24%) in 14 with one, which missed. Its 16 rates of abstraction are off threefold on average, which passed. Its 12 other rates are off twentyfold, and their changes between like cases by 106%, which missed. The worst are its only two of transition metals: Ti(NMe2)4 with NH3 is ten million times too slow, for no known reason, and Fe(CO)4 with H2, which changes spin, 20,000 times too fast. Its 20 activation energies are off by 7 kJ/mol (42%), which missed. In that order CCSD(T), which lacks that Ti case, is off by 6%, 16%, elevenfold, eightfold and 21%. Four more cases have no calculated rate. Nearly all the rates are of silanes and germanes, and none is of Mo, W, Ru, Rh or Ir, nor of an exchange between centres, a silylation, an addition to an oxo or a transfer of O.", "In 47 random cases with a rate, most of them small, a separate search from other random starts gave one over ten times higher in 1 (2%), by 300,000 times, and over ten times lower in 2.", "DFT refines only the potential's lowest saddle for a stage, unless that fails. "], "molecules": {"IrCl(CO)3": {"spin": "singlet", "reacting_bonds": ["Ir–Cl 2.33 Å, order 0.75"], "charges_e": ["Ir -0.00"], "dipole_D": 2.78, "symmetry_number": 2}, "Zn(C2H5)2": {"spin": "singlet", "reacting_bonds": ["Zn–C 1.96 Å, order 0.97"], "charges_e": ["Zn +0.48"], "dipole_D": 0.13, "symmetry_number": 2}, "Ir(C2H5)(CO)3": {"spin": "singlet", "reacting_bonds": ["Ir–C 2.15 Å, order 0.77"], "charges_e": ["Ir -0.01"], "dipole_D": 0.26, "symmetry_number": 1}, "Zn(C2H5)Cl": {"spin": "singlet", "reacting_bonds": ["Zn–Cl 2.11 Å, order 1.02"], "charges_e": ["Zn +0.50"], "dipole_D": 2.61, "symmetry_number": 1}}, "reaction_enthalpy_at_298_K_kJ_mol": {"ωB97M-V": -45.3, "PW6B95-D3(BJ)": -47.3, "PBE0-D3(BJ)": -49.7, "r²SCAN-D4": -51.5, "CCSD(T)": -47.8, "range": "6.2 kJ/mol, 13% of their mean size", "signs": "agree"}, "of_which_zero_point_kJ_mol": 2.6, "reaction_entropy_at_298_K_J_mol_K": 4.6, "ωB97M-V_reaction_free_energy_at_1_bar_kJ_mol": {"100 °C": -47.0, "200 °C": -47.5, "300 °C": -47.9, "400 °C": -48.3}, "paths": [{"whole_spin": "singlet", "tries": 160, "path": "The lowest found. A lower one may exist.", "stages": [{"saddle_between": "the reactants' complex and the products' complex, by descents in DFT", "imaginary_mode_cm-1": "54i", "enthalpy_over_the_free_reactants_at_298_K_kJ_mol": {"ωB97M-V": -14.0, "PW6B95-D3(BJ)": -16.7, "PBE0-D3(BJ)": -17.9, "r²SCAN-D4": -26.1, "range": "12.1 kJ/mol, 65% of their mean size", "signs": "agree"}, "of_which_zero_point_kJ_mol": 2.3, "entropy_at_298_K_J_mol_K": -194.1, "parting": ["Ir–Cl 2.36 Å, order 0.63", "Zn–C 2.00 Å, order 0.90"], "forming": ["Ir–C 3.04 Å, order 0.07", "Zn–Cl 2.77 Å, order 0.21"], "charge_on_the_first_reactants_atoms_e": 0.09, "structure_Å": "Ir 0.00 0.00 0.00; C 1.09 -1.34 0.71; O 1.76 -2.17 1.12; C 1.38 1.39 0.21; O 2.10 2.24 0.39; C -1.58 -0.94 0.53; O -2.52 -1.43 0.95; Cl -1.34 1.66 -1.01; Zn -0.72 -0.46 -2.67; C -2.52 -0.81 -3.37; H -2.79 0.07 -3.99; H -2.48 -1.66 -4.07; C -3.62 -1.04 -2.32; H -3.43 -1.96 -1.73; H -3.68 -0.20 -1.61; H -4.62 -1.16 -2.77; C 1.28 -0.57 -2.70; H 1.91 0.00 -2.01; H 1.44 -0.07 -3.67; C 1.76 -2.03 -2.78; H 2.83 -2.10 -3.06; H 1.64 -2.56 -1.82; H 1.20 -2.61 -3.53"}], "lowest_complexes_found": [{"what": "the products' complex", "enthalpy_over_the_free_reactants_at_298_K_kJ_mol": {"ωB97M-V": -95.6, "PW6B95-D3(BJ)": -98.1, "PBE0-D3(BJ)": -102.1, "r²SCAN-D4": -111.0, "range": "15.4 kJ/mol, 15% of their mean size", "signs": "agree"}, "entropy_at_298_K_J_mol_K": -177.5, "parting": ["Ir–Cl 3.63 Å, order 0.00", "Zn–C 3.38 Å, order 0.03"], "forming": ["Ir–C 2.15 Å, order 0.79", "Zn–Cl 2.16 Å, order 0.95"], "other_bonds_between_the_two": ["Ir–Zn 2.64 Å, order 0.31"], "charge_on_the_first_reactants_atoms_e": -0.06}]}], "rates": {"°C": [100, 200, 300, 400], "log10_rate_constant_cm3_per_molecule_and_s": {"ωB97M-V": [-14.7, -15.0, -15.2, -15.3], "PW6B95-D3(BJ)": [-14.3, -14.7, -14.9, -15.1], "PBE0-D3(BJ)": [-14.2, -14.6, -14.8, -15.0], "r²SCAN-D4": [-13.0, -13.7, -14.1, -14.4], "range": [1.7, 1.3, 1.1, 0.9]}, "ωB97M-V_log10_chance_per_collision": [-5.1, -5.4, -5.7, -5.8], "ωB97M-V_limited_at_300_°C_by": "a saddle", "ωB97M-V_tunnelling_factor_at_the_highest_saddle": [1.0, 1.0, 1.0, 1.0]}, "doubts": ["Some of these results are doubtful; see the notes after them."], "notes_on_the_results": {"doubts": ["Its highest saddle lies below the free reactants in electronic energy, where transition-state theory overstates the rate. No barrier was sought on the way into the complex before it."]}, "run_times": ["search over shapes, conformers and spins, with the learned potential OrbMol-v2, 4 runs (8 to 15 atoms): 19 to 66 s each on 4 vCPUs (AMD EPYC).", "ωB97X-D3(BJ) relaxations and vibrations, and single points in four functionals, in PySCF (8 atoms): 3,676 s on 16 vCPUs (Intel Xeon).", "ωB97X-D3(BJ) relaxations and vibrations, and single points in four functionals, in PySCF, 2 runs (14 to 15 atoms): 303 to 1,315 s each on 8 vCPUs (AMD EPYC).", "ωB97X-D3(BJ) relaxations and vibrations, and single points in four functionals, in PySCF (9 atoms): 205 s on 4 vCPUs (AMD EPYC).", "search for a reaction's path, with the learned potential OrbMol-v2, 2 runs (23 atoms): 1,324 to 1,800 s each on 16 vCPUs (AMD EPYC).", "ωB97X-D3(BJ) saddle search and vibrations, and single points in four functionals, in PySCF (23 atoms): 7,980 s on 16 vCPUs (AMD EPYC).", "ωB97X-D3(BJ) relaxation of a complex, its vibrations, and single points in four functionals, in PySCF (23 atoms): 3,507 s on 16 vCPUs (AMD EPYC).", "CCSD(T) in a triple-zeta basis, and MP2 in that and a quadruple-zeta one, in PySCF, 2 runs (8 to 15 atoms): 1,254 to 1,568 s each on 16 vCPUs (AMD EPYC).", "CCSD(T) in a triple-zeta basis, and MP2 in that and a quadruple-zeta one, in PySCF (14 atoms): 2,576 s on 32 vCPUs (AMD EPYC).", "CCSD(T) in a triple-zeta basis, and MP2 in that and a quadruple-zeta one, in PySCF (9 atoms): 350 s on 8 vCPUs (AMD EPYC)."]}